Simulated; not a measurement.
{"series": "On LaCl₃(10-10), one La atom takes one CO after another", "what_changes": "their number", "about": "These values are gathered from the members' own records, and the series may have further members that aren't given here. A pair of members is compared in the methods that have both. The methods disagree on it if two put it in opposite orders, each by more than any stated margin, and it's otherwise too close to tell if one is within that margin. Signs are counted likewise. A percentage is null where the mean size is within the margin. Agreement between methods doesn't show that they're right.", "quantities": [{"quantity": "the energy to take up the last ligand, in eV", "methods_and_checks": ["A model of a step in thermal atomic layer etching. Materials and reagents are varied systematically, so this pair needn't be a known or workable etch. Each value is the energy of its equation's right side less the left, so a large positive one is a very unfavourable step. What isn't in square brackets is a gas. Each gas is the one written molecule, though some would condense or form dimers, as those of Al and Ga do strongly. Plane-wave PAW DFT, with no zero-point terms. Learned potentials proposed the structures, r²SCAN+rVV10 converged them, and any other method is a single point on those. RPBE has no dispersion term, so can put a state that dispersion binds, as it does a large adsorbed molecule, far too high. This sort of step hasn't been checked against measurements on surfaces. With two or more ligands on the atom, one search alone can miss a far lower form. "], "members": [{"member": "1", "note": "[surface] + CO → [La with 1 CO].", "r²SCAN+rVV10": -0.51, "HSE06-D3(BJ)": -0.49, "rev-vdW-DF2": -0.47, "RPBE": -0.14, "ωB97M-V": -0.49}, {"member": "2", "note": "[La with 1 CO] + CO → [La with 2 CO]. By a learned potential, the surface with 2 CO on its La atom is metastable by about 0.4 eV.", "r²SCAN+rVV10": -0.1, "HSE06-D3(BJ)": -0.07, "rev-vdW-DF2": -0.07, "RPBE": 0.26, "ωB97M-V": -0.02}], "agreement": {"margin": 0.03, "all methods but RPBE": {"on_each_member's_sign": {"agree": 1, "disagree": 0, "too_close_to_tell": 1}, "on_each_pair's_order": {"agree": 1, "disagree": 0}}, "all methods": {"on_each_member's_sign": {"agree": 1, "disagree": 1}, "on_each_pair's_order": {"agree": 1, "disagree": 0}}, "HSE06-D3(BJ) against r²SCAN+rVV10": {"on_each_member's_sign": {"agree": 2, "disagree": 0}, "on_each_pair's_order": {"agree": 1, "disagree": 0}, "mean_difference": 0.025, "mean_absolute_difference_as_percent_of_the_mean_size": 8.2, "mean_absolute_difference_in_changes_between_members_as_percent_of_their_mean_size": 2.4}, "rev-vdW-DF2 against r²SCAN+rVV10": {"on_each_member's_sign": {"agree": 2, "disagree": 0}, "on_each_pair's_order": {"agree": 1, "disagree": 0}, "mean_difference": 0.035, "mean_absolute_difference_as_percent_of_the_mean_size": 11.5, "mean_absolute_difference_in_changes_between_members_as_percent_of_their_mean_size": 2.4}, "ωB97M-V against r²SCAN+rVV10": {"on_each_member's_sign": {"agree": 1, "disagree": 0, "too_close_to_tell": 1}, "on_each_pair's_order": {"agree": 1, "disagree": 0}, "mean_difference": 0.05, "mean_absolute_difference_as_percent_of_the_mean_size": 16.4, "mean_absolute_difference_in_changes_between_members_as_percent_of_their_mean_size": 14.6}, "RPBE against r²SCAN+rVV10": {"on_each_member's_sign": {"agree": 1, "disagree": 1}, "on_each_pair's_order": {"agree": 1, "disagree": 0}, "mean_difference": 0.365, "mean_absolute_difference_as_percent_of_the_mean_size": 119.7, "mean_absolute_difference_in_changes_between_members_as_percent_of_their_mean_size": 2.4}}}, {"quantity": "the energy for the atom to leave with its ligands, in eV", "methods_and_checks": ["A model of a step in thermal atomic layer etching. Materials and reagents are varied systematically, so this pair needn't be a known or workable etch. Each value is the energy of its equation's right side less the left, so a large positive one is a very unfavourable step. What isn't in square brackets is a gas. Each gas is the one written molecule, though some would condense or form dimers, as those of Al and Ga do strongly. Plane-wave PAW DFT, with no zero-point terms. Learned potentials proposed the structures, r²SCAN+rVV10 converged them, and any other method is a single point on those. RPBE has no dispersion term, so can put a state that dispersion binds, as it does a large adsorbed molecule, far too high. This sort of step hasn't been checked against measurements on surfaces. With two or more ligands on the atom, one search alone can miss a far lower form. "], "members": [{"member": "1", "note": "[La with 1 CO] → [vacancy] + LaCl₃(CO).", "r²SCAN+rVV10": 4.93, "HSE06-D3(BJ)": 5.1, "rev-vdW-DF2": 4.48, "RPBE": 2.05, "ωB97M-V": 5.46}, {"member": "2", "note": "[La with 2 CO] → [vacancy] + LaCl₃(CO)₂. By a learned potential, the surface with 2 CO on its La atom is metastable by about 0.4 eV.", "r²SCAN+rVV10": 4.6, "HSE06-D3(BJ)": 4.75, "rev-vdW-DF2": 4.15, "RPBE": 1.51, "ωB97M-V": 5.07}], "agreement": {"margin": 0.03, "all methods but RPBE": {"on_each_member's_sign": {"agree": 2, "disagree": 0}, "on_each_pair's_order": {"agree": 1, "disagree": 0}}, "all methods": {"on_each_member's_sign": {"agree": 2, "disagree": 0}, "on_each_pair's_order": {"agree": 1, "disagree": 0}}, "HSE06-D3(BJ) against r²SCAN+rVV10": {"on_each_member's_sign": {"agree": 2, "disagree": 0}, "on_each_pair's_order": {"agree": 1, "disagree": 0}, "mean_difference": 0.16, "mean_absolute_difference_as_percent_of_the_mean_size": 3.4, "mean_absolute_difference_in_changes_between_members_as_percent_of_their_mean_size": 6.1}, "rev-vdW-DF2 against r²SCAN+rVV10": {"on_each_member's_sign": {"agree": 2, "disagree": 0}, "on_each_pair's_order": {"agree": 1, "disagree": 0}, "mean_difference": -0.45, "mean_absolute_difference_as_percent_of_the_mean_size": 9.4, "mean_absolute_difference_in_changes_between_members_as_percent_of_their_mean_size": 0.0}, "ωB97M-V against r²SCAN+rVV10": {"on_each_member's_sign": {"agree": 2, "disagree": 0}, "on_each_pair's_order": {"agree": 1, "disagree": 0}, "mean_difference": 0.5, "mean_absolute_difference_as_percent_of_the_mean_size": 10.5, "mean_absolute_difference_in_changes_between_members_as_percent_of_their_mean_size": 18.2}, "RPBE against r²SCAN+rVV10": {"on_each_member's_sign": {"agree": 2, "disagree": 0}, "on_each_pair's_order": {"agree": 1, "disagree": 0}, "mean_difference": -2.98, "mean_absolute_difference_as_percent_of_the_mean_size": 62.6, "mean_absolute_difference_in_changes_between_members_as_percent_of_their_mean_size": 63.6}}}, {"quantity": "the energy of the whole removal from this site, in eV", "methods_and_checks": ["A model of a step in thermal atomic layer etching. Materials and reagents are varied systematically, so this pair needn't be a known or workable etch. Each value is the energy of its equation's right side less the left, so a large positive one is a very unfavourable step. What isn't in square brackets is a gas. Each gas is the one written molecule, though some would condense or form dimers, as those of Al and Ga do strongly. Plane-wave PAW DFT, with no zero-point terms. Learned potentials proposed the structures, r²SCAN+rVV10 converged them, and any other method is a single point on those. RPBE has no dispersion term, so can put a state that dispersion binds, as it does a large adsorbed molecule, far too high. This sort of step hasn't been checked against measurements on surfaces. With two or more ligands on the atom, one search alone can miss a far lower form. "], "members": [{"member": "1", "note": "[surface] + CO → [vacancy] + LaCl₃(CO).", "r²SCAN+rVV10": 4.41, "HSE06-D3(BJ)": 4.61, "rev-vdW-DF2": 4.01, "RPBE": 1.91, "ωB97M-V": 4.96}, {"member": "2", "note": "[surface] + 2 CO → [vacancy] + LaCl₃(CO)₂.", "r²SCAN+rVV10": 3.99, "HSE06-D3(BJ)": 4.18, "rev-vdW-DF2": 3.61, "RPBE": 1.63, "ωB97M-V": 4.55}], "agreement": {"margin": 0.03, "all methods but RPBE": {"on_each_member's_sign": {"agree": 2, "disagree": 0}, "on_each_pair's_order": {"agree": 1, "disagree": 0}}, "all methods": {"on_each_member's_sign": {"agree": 2, "disagree": 0}, "on_each_pair's_order": {"agree": 1, "disagree": 0}}, "HSE06-D3(BJ) against r²SCAN+rVV10": {"on_each_member's_sign": {"agree": 2, "disagree": 0}, "on_each_pair's_order": {"agree": 1, "disagree": 0}, "mean_difference": 0.195, "mean_absolute_difference_as_percent_of_the_mean_size": 4.6, "mean_absolute_difference_in_changes_between_members_as_percent_of_their_mean_size": 2.4}, "rev-vdW-DF2 against r²SCAN+rVV10": {"on_each_member's_sign": {"agree": 2, "disagree": 0}, "on_each_pair's_order": {"agree": 1, "disagree": 0}, "mean_difference": -0.39, "mean_absolute_difference_as_percent_of_the_mean_size": 9.3, "mean_absolute_difference_in_changes_between_members_as_percent_of_their_mean_size": 4.8}, "ωB97M-V against r²SCAN+rVV10": {"on_each_member's_sign": {"agree": 2, "disagree": 0}, "on_each_pair's_order": {"agree": 1, "disagree": 0}, "mean_difference": 0.555, "mean_absolute_difference_as_percent_of_the_mean_size": 13.2, "mean_absolute_difference_in_changes_between_members_as_percent_of_their_mean_size": 2.4}, "RPBE against r²SCAN+rVV10": {"on_each_member's_sign": {"agree": 2, "disagree": 0}, "on_each_pair's_order": {"agree": 1, "disagree": 0}, "mean_difference": -2.43, "mean_absolute_difference_as_percent_of_the_mean_size": 57.9, "mean_absolute_difference_in_changes_between_members_as_percent_of_their_mean_size": 33.3}}}, {"quantity": "the energy of the whole removal from the bulk crystal, in eV", "methods_and_checks": ["A model of a step in thermal atomic layer etching. Materials and reagents are varied systematically, so this pair needn't be a known or workable etch. Each value is the energy of its equation's right side less the left, so a large positive one is a very unfavourable step. What isn't in square brackets is a gas. Each gas is the one written molecule, though some would condense or form dimers, as those of Al and Ga do strongly. Plane-wave PAW DFT, with no zero-point terms. Learned potentials proposed the structures, r²SCAN+rVV10 converged them, and any other method is a single point on those. RPBE has no dispersion term, so can put a state that dispersion binds, as it does a large adsorbed molecule, far too high. This sort of step hasn't been checked against measurements on surfaces. With two or more ligands on the atom, one search alone can miss a far lower form. "], "members": [{"member": "1", "note": "[La's share of the crystal] + CO → LaCl₃(CO).", "r²SCAN+rVV10": 2.98, "HSE06-D3(BJ)": 3.16, "rev-vdW-DF2": 2.69, "RPBE": 1.2, "ωB97M-V": 3.32}, {"member": "2", "note": "[La's share of the crystal] + 2 CO → LaCl₃(CO)₂.", "r²SCAN+rVV10": 2.55, "HSE06-D3(BJ)": 2.74, "rev-vdW-DF2": 2.29, "RPBE": 0.92, "ωB97M-V": 2.9}], "agreement": {"margin": 0.03, "all methods but RPBE": {"on_each_member's_sign": {"agree": 2, "disagree": 0}, "on_each_pair's_order": {"agree": 1, "disagree": 0}}, "all methods": {"on_each_member's_sign": {"agree": 2, "disagree": 0}, "on_each_pair's_order": {"agree": 1, "disagree": 0}}, "HSE06-D3(BJ) against r²SCAN+rVV10": {"on_each_member's_sign": {"agree": 2, "disagree": 0}, "on_each_pair's_order": {"agree": 1, "disagree": 0}, "mean_difference": 0.185, "mean_absolute_difference_as_percent_of_the_mean_size": 6.7, "mean_absolute_difference_in_changes_between_members_as_percent_of_their_mean_size": 2.3}, "rev-vdW-DF2 against r²SCAN+rVV10": {"on_each_member's_sign": {"agree": 2, "disagree": 0}, "on_each_pair's_order": {"agree": 1, "disagree": 0}, "mean_difference": -0.275, "mean_absolute_difference_as_percent_of_the_mean_size": 9.9, "mean_absolute_difference_in_changes_between_members_as_percent_of_their_mean_size": 7.0}, "ωB97M-V against r²SCAN+rVV10": {"on_each_member's_sign": {"agree": 2, "disagree": 0}, "on_each_pair's_order": {"agree": 1, "disagree": 0}, "mean_difference": 0.345, "mean_absolute_difference_as_percent_of_the_mean_size": 12.5, "mean_absolute_difference_in_changes_between_members_as_percent_of_their_mean_size": 2.3}, "RPBE against r²SCAN+rVV10": {"on_each_member's_sign": {"agree": 2, "disagree": 0}, "on_each_pair's_order": {"agree": 1, "disagree": 0}, "mean_difference": -1.71, "mean_absolute_difference_as_percent_of_the_mean_size": 61.7, "mean_absolute_difference_in_changes_between_members_as_percent_of_their_mean_size": 34.9}}}]}